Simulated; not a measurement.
{"material": "Fm-3m SrF₂(110) on P4mm PbTiO₃(100)", "family": "junctions of semiconductors and insulators", "design": {"substrate": "PbTiO3", "film": "SrF2", "fit": 1}, "method": "One abrupt interface between two stoichiometric slabs in vacuum, at 0 K, with the film strained to the substrate. Indices are on the axes of each space group's standard setting. Each crystal was relaxed beforehand in r²SCAN+rVV10 in VASP. The learned potential PET-MAD ranked its faces and endings, and with D3 chose the arrangement, and but for magnetic metals and some other magnets set the film's thinning and inner displacements and each slab's far face, which DFT holds as they are. r²SCAN+rVV10 in our DFT code (PAW, 480 eV, dipole correction) relaxed up to 6 Å on each side of the interface, and the same atoms of each slab alone, for up to three pairs of endings. The values are those of the pair with the highest work of separation less the cost of its two cuts, which is the potential's less what the bare slabs gain in DFT. Band edges are those of the unstrained bulk crystals in HSE06, plus any spin–orbit shift from r²SCAN in VASP, lined up by the atoms' potentials in each slab's middle, and followed to the interface along any field there.", "check_against_measurements": {"summary": "The valence offsets were compared with published measurements on 103 pairs, whatever face was measured, and the conduction offsets on 40, many of them derived from measured gaps. They were 0.91 and 0.93 eV off (root mean square). Half of the valence offsets were within 0.38 eV, but 19 missed by over 1 eV, and the worst by 3.9 eV. Sorted afterwards, those with a face that is said to be made neutral by a partly filled plane, or with a warning of a field, did no better than predicting no change, and those with a gap of over 6 eV were about 1.2 eV off. The work and the dipole are unchecked. About a fifth of the library was added after this comparison: most of its magnets, ordered alloys and semimetals, every crystal of over 24 atoms, and those with Pr, Nd or a noble gas.", "properties": {"valence offset": {"bar": "missed, with a mean error in a change of 0.92 eV, against a bar of 0.35 and 1.76 for predicting no change", "least_change_taken_as_resolved": "0.95 eV"}, "conduction offset": {"bar": "missed, with a mean error in a change of 0.70 eV, against a bar of 0.35 and 1.42 for predicting no change", "least_change_taken_as_resolved": "0.95 eV"}}}, "known_limit": "Our DFT code often warns that a k-mesh, which is shifted off Γ, lacks the crystal's symmetry. For 107 bulk crystals with that warning, the HSE06 gaps were within 0.1 eV of VASP's. Its effect on the slabs is untested.", "warnings": ["Nothing tests how far the two crystals would react in time, or whether this interface could be grown. Other faces, endings or oxygen contents can give very different values."], "substrate": {"formula": "PbTiO3", "space_group": "P4mm", "lattice_lengths_A": [3.895, 3.895, 4.133], "face": "(100)", "cells_in_the_ending": 1, "outer_planes_before_relaxing": "TiO₂, PbO at 1.9 Å", "on_the_relaxed_bare_face": "each element's outermost atom lies at a depth of 0.0 Å for O, 0.2 Å for Ti and 1.8 Å for Pb", "hse06_gap_eV": 2.86, "r2scan_rvv10_gap_without_spin_orbit_coupling_eV": 2.0, "spin_orbit_coupling_included": true, "bare_ionisation_energy_eV": 6.12, "bare_electron_affinity_eV": 3.27}, "film": {"formula": "SrF2", "space_group": "Fm-3m", "lattice_lengths_A": [5.774, 5.774, 5.774], "face": "(110)", "cells_in_the_ending": 1, "outer_planes_before_relaxing": "SrF₂, SrF₂ at 2.0 Å", "on_the_relaxed_bare_face": "each element's outermost atom lies at a depth of 0.0 Å for F and 0.1 Å for Sr", "note": "The lattice lengths are the unstrained crystal's, and the bare levels the strained film's.", "hse06_gap_eV": 9.07, "r2scan_rvv10_gap_without_spin_orbit_coupling_eV": 7.5, "spin_orbit_coupling_included": true, "bare_ionisation_energy_eV": 8.63, "bare_electron_affinity_eV": -0.44}, "fit": "2 cells of SrF₂(110) on 3 of PbTiO₃(100), with [1-10] along [001], in 48.3 Å² and 129 atoms; the film is strained by +1.2% and +1.2% in the plane and −1.0% along its normal", "values": {"valence_offset_eV": -3.26, "conduction_offset_eV": 2.95, "work_of_separation_J_per_m2": 1.38, "shortest_distance_across_A": 1.98, "interface_dipole_eV": -0.76, "alignment": "straddling (type I), with the lower conduction edge in PbTiO₃ and the higher valence edge in PbTiO₃"}, "standard_errors": {}, "definitions": {"valence_offset_eV": "The film's valence edge less the substrate's.", "conduction_offset_eV": "The film's conduction edge less the substrate's.", "work_of_separation_J_per_m2": "The energy to part the interface into two relaxed slabs, with the film still strained.", "shortest_distance_across_A": "The shortest distance between an atom of the substrate and one of the film.", "interface_dipole_eV": "How far joining raises the film's levels against the substrate's, from where a common vacuum level puts them."}, "search": ["the learned potential PET-MAD, with D3's dispersion, relaxed 32 placings of 2 pairs of endings, and has a work of separation of 1.41 J/m² for this one", "PbTiO₃ ends, before relaxing and in one cell of its face, in TiO₂, PbO at 1.9 Å", "SrF₂ ends, before relaxing and in one cell of its face, in SrF₂, SrF₂ at 2.0 Å"], "other_endings": ["in the same DFT with PbTiO₃ ending in PbO, TiO₂ at 1.9 Å, which ranks 0.68 J/m² behind: valence offset −3.94 eV, conduction offset +2.27 eV, dipole −0.45 eV and work of separation 0.70 J/m², with a bare ionisation energy of 5.13 eV for PbTiO₃ and Sr–O nearest across (its joined cell's furthest atom, of Pb, moved 0.24 Å)"], "bonding": "shortest distance across 1.98 Å (F–Ti, the film's atom first); contacts within 1.17 times their covalent radii and 0.7 Å of both atoms' shortest: F–Ti 6.2 per nm² at 1.98–2.08 Å, Sr–O 12.4 per nm² at 2.56–3.00 Å", "structure": {"cell_A": [[0.0, 4.133, 0.0], [-11.686, 0.0, 0.0], [0.0, 0.0, 50.4]], "symbols": "Pb O Ti O O Pb O Ti O O Pb O Ti O O Pb O Ti O O Pb O Ti O O Pb O Ti O O Pb O Ti O O Pb O Ti O O Pb O Ti O O Pb O Ti O O Pb O Ti O O Pb O Ti O O Pb O Ti O O Pb O Ti O O Pb O Ti O O Sr F F Sr F F Sr F F Sr F F Sr F F Sr F F Sr F F Sr F F Sr F F Sr F F Sr F F Sr F F Sr F F Sr F F Sr F F Sr F F Sr F F Sr F F", "substrate_atoms": 75, "positions_from_the_learned_potential_A": [[-7.78, 3.96, 7.35], [-5.85, 2.58, 7.34], [-5.84, 2.21, 9.19], [-5.85, 0.44, 9.2], [-7.79, 2.58, 9.22], [-7.78, 4.12, 11.21], [-5.85, 2.56, 11.19], [-5.84, 2.23, 13.12], [-5.84, 0.44, 13.12], [-7.79, 2.54, 13.12], [-7.79, 0.02, 15.07], [-5.84, 2.54, 15.07], [-5.84, 2.23, 17.02], [-5.84, 0.44, 17.02], [-7.79, 2.54, 17.02], [-7.79, 0.02, 18.97], [-5.84, 2.54, 18.97], [-5.83, 2.22, 20.89], [-5.84, 0.46, 20.88], [-7.8, 2.54, 20.91], [-7.77, 0.05, 22.87], [-5.81, 2.56, 22.8], [-5.87, 2.22, 24.67], [-5.82, 0.45, 24.74], [-7.77, 2.49, 24.58], [-3.89, 3.96, 7.35], [-1.95, 2.58, 7.34], [-1.94, 2.21, 9.19], [-1.95, 0.44, 9.2], [-3.9, 2.58, 9.22], [-3.89, 4.12, 11.21], [-1.95, 2.56, 11.19], [-1.95, 2.23, 13.12], [-1.95, 0.44, 13.12], [-3.9, 2.54, 13.12], [-3.9, 0.02, 15.07], [-1.95, 2.54, 15.07], [-1.95, 2.23, 17.02], [-1.95, 0.44, 17.02], [-3.9, 2.54, 17.02], [-3.9, 0.02, 18.97], [-1.95, 2.54, 18.97], [-1.93, 2.22, 20.92], [-1.93, 0.46, 20.92], [-3.87, 2.55, 20.9], [-3.86, 4.12, 22.92], [-1.91, 2.51, 22.94], [-1.91, 2.24, 24.87], [-1.99, 0.48, 25.01], [-3.95, 2.55, 24.76], [-11.68, 3.96, 7.35], [-9.74, 2.58, 7.34], [-9.73, 2.21, 9.19], [-9.74, 0.44, 9.2], [-0.0, 2.58, 9.22], [-11.68, 4.12, 11.21], [-9.74, 2.56, 11.19], [-9.74, 2.23, 13.12], [-9.74, 0.44, 13.12], [0.0, 2.54, 13.12], [0.0, 0.02, 15.07], [-9.74, 2.54, 15.07], [-9.74, 2.23, 17.02], [-9.74, 0.44, 17.02], [0.0, 2.54, 17.02], [0.0, 0.02, 18.97], [-9.74, 2.54, 18.97], [-9.75, 2.22, 20.89], [-9.76, 0.46, 20.9], [-0.01, 2.56, 20.9], [-11.69, 4.13, 22.96], [-9.82, 2.54, 22.85], [-9.65, 2.22, 24.71], [-9.74, 0.45, 24.76], [-11.68, 2.54, 24.97], [-10.58, 0.29, 42.93], [-9.23, 2.36, 43.06], [-6.08, 2.36, 43.06], [-7.66, 2.36, 41.14], [-6.21, 0.29, 41.05], [-9.1, 0.29, 41.05], [-10.58, 0.3, 39.03], [-9.12, 2.36, 39.07], [-6.18, 2.36, 39.07], [-7.65, 2.36, 37.03], [-6.21, 0.3, 37.03], [-9.1, 0.29, 37.03], [-10.58, 0.29, 35.01], [-9.13, 2.36, 35.01], [-6.18, 2.36, 35.01], [-7.65, 2.36, 32.99], [-6.21, 0.3, 32.99], [-9.1, 0.29, 32.99], [-10.51, 0.29, 30.98], [-9.04, 2.36, 30.86], [-6.24, 2.37, 30.84], [-7.62, 2.37, 28.75], [-6.14, 0.31, 28.7], [-9.09, 0.3, 28.79], [-10.9, 0.23, 27.07], [-9.34, 2.4, 26.67], [-5.78, 2.4, 26.7], [-4.73, 0.29, 42.93], [-3.38, 2.36, 43.06], [-0.24, 2.36, 43.06], [-1.81, 2.36, 41.14], [-0.37, 0.29, 41.05], [-3.26, 0.29, 41.05], [-4.73, 0.3, 39.03], [-3.28, 2.36, 39.07], [-0.34, 2.36, 39.07], [-1.81, 2.36, 37.03], [-0.36, 0.3, 37.03], [-3.26, 0.29, 37.03], [-4.73, 0.29, 35.01], [-3.29, 2.36, 35.01], [-0.34, 2.36, 35.01], [-1.81, 2.36, 32.99], [-0.36, 0.3, 32.99], [-3.26, 0.29, 32.99], [-4.81, 0.3, 30.94], [-3.39, 2.36, 31.04], [-0.24, 2.35, 31.11], [-1.79, 2.34, 29.22], [-0.52, 0.27, 29.26], [-3.28, 0.3, 28.95], [-4.22, 0.27, 26.74], [-2.54, 2.44, 26.84], [-11.67, 2.3, 27.77]], "relaxed_positions_A": [[-7.78, 3.96, 7.35], [-5.85, 2.58, 7.34], [-5.84, 2.21, 9.19], [-5.85, 0.44, 9.2], [-7.79, 2.58, 9.22], [-7.78, 4.12, 11.21], [-5.85, 2.56, 11.19], [-5.84, 2.23, 13.12], [-5.84, 0.44, 13.12], [-7.79, 2.54, 13.12], [-7.79, 0.02, 15.07], [-5.84, 2.54, 15.07], [-5.84, 2.23, 17.02], [-5.84, 0.44, 17.02], [-7.79, 2.54, 17.02], [-7.79, 0.02, 18.97], [-5.84, 2.54, 18.97], [-5.83, 2.23, 20.89], [-5.84, 0.45, 20.88], [-7.8, 2.54, 20.92], [-7.77, 0.05, 22.87], [-5.8, 2.56, 22.8], [-5.87, 2.23, 24.68], [-5.82, 0.46, 24.74], [-7.77, 2.49, 24.57], [-3.89, 3.96, 7.35], [-1.95, 2.58, 7.34], [-1.94, 2.21, 9.19], [-1.95, 0.44, 9.2], [-3.9, 2.58, 9.22], [-3.89, 4.12, 11.21], [-1.95, 2.56, 11.19], [-1.95, 2.23, 13.12], [-1.95, 0.44, 13.12], [-3.9, 2.54, 13.12], [-3.9, 0.02, 15.07], [-1.95, 2.54, 15.07], [-1.95, 2.23, 17.02], [-1.95, 0.44, 17.02], [-3.9, 2.54, 17.02], [-3.9, 0.02, 18.97], [-1.95, 2.54, 18.97], [-1.93, 2.23, 20.91], [-1.93, 0.46, 20.93], [-3.87, 2.55, 20.91], [-3.86, 4.13, 22.91], [-1.91, 2.52, 22.95], [-1.9, 2.25, 24.86], [-1.99, 0.49, 25.01], [-3.95, 2.55, 24.77], [-11.68, 3.96, 7.35], [-9.74, 2.58, 7.34], [-9.73, 2.21, 9.19], [-9.74, 0.44, 9.2], [-0.0, 2.58, 9.22], [-11.68, 4.12, 11.21], [-9.74, 2.56, 11.19], [-9.74, 2.23, 13.12], [-9.74, 0.44, 13.12], [0.0, 2.54, 13.12], [0.0, 0.02, 15.07], [-9.74, 2.54, 15.07], [-9.74, 2.23, 17.02], [-9.74, 0.44, 17.02], [0.0, 2.54, 17.02], [0.0, 0.02, 18.97], [-9.74, 2.54, 18.97], [-9.75, 2.23, 20.89], [-9.76, 0.46, 20.91], [-0.01, 2.56, 20.9], [-11.68, 4.14, 22.94], [-9.83, 2.54, 22.85], [-9.65, 2.23, 24.72], [-9.75, 0.45, 24.76], [-11.68, 2.54, 24.98], [-10.6, 0.29, 42.9], [-9.25, 2.36, 43.03], [-6.1, 2.36, 43.03], [-7.68, 2.36, 41.11], [-6.23, 0.3, 41.02], [-9.12, 0.29, 41.02], [-10.6, 0.3, 39.0], [-9.14, 2.36, 39.04], [-6.21, 2.36, 39.04], [-7.68, 2.36, 37.0], [-6.23, 0.3, 37.0], [-9.12, 0.3, 37.0], [-10.6, 0.3, 34.98], [-9.15, 2.36, 34.98], [-6.2, 2.36, 34.98], [-7.68, 2.36, 32.96], [-6.23, 0.3, 32.96], [-9.12, 0.3, 32.96], [-10.53, 0.3, 30.94], [-9.05, 2.37, 30.84], [-6.26, 2.37, 30.83], [-7.64, 2.38, 28.71], [-6.16, 0.31, 28.7], [-9.12, 0.3, 28.77], [-10.94, 0.24, 27.05], [-9.35, 2.41, 26.67], [-5.78, 2.41, 26.71], [-4.76, 0.29, 42.9], [-3.4, 2.36, 43.03], [-0.26, 2.36, 43.03], [-1.83, 2.36, 41.11], [-0.39, 0.3, 41.02], [-3.28, 0.29, 41.02], [-4.75, 0.3, 39.0], [-3.3, 2.36, 39.04], [-0.36, 2.36, 39.04], [-1.83, 2.36, 37.0], [-0.38, 0.3, 37.0], [-3.28, 0.3, 37.0], [-4.75, 0.3, 34.98], [-3.31, 2.36, 34.98], [-0.36, 2.36, 34.98], [-1.83, 2.36, 32.96], [-0.38, 0.3, 32.96], [-3.28, 0.3, 32.96], [-4.84, 0.3, 30.9], [-3.41, 2.37, 31.03], [-0.26, 2.36, 31.1], [-1.81, 2.35, 29.21], [-0.57, 0.27, 29.25], [-3.3, 0.3, 28.94], [-4.2, 0.28, 26.72], [-2.51, 2.45, 26.84], [-11.61, 2.32, 27.85]], "largest_force_eV_per_A": 0.043}, "run_times": ["structure search with the learned potential PET-MAD and D3 (129 atoms): 240 s on 16 vCPUs (AMD EPYC).", "r²SCAN+rVV10 potentials and edges of a bulk crystal in our DFT code, 2 runs (3 to 5 atoms): 4 to 8 s each on 16 vCPUs (AMD EPYC, Intel Xeon).", "HSE06 band edges of a bulk crystal in our DFT code, 2 runs (3 to 5 atoms): 9 to 10 s each on 16 vCPUs (AMD EPYC, Intel Xeon).", "r²SCAN+rVV10 relaxation of a slab in our DFT code, 5 runs (54 to 129 atoms): 30 to 330 s each on 16 vCPUs (AMD EPYC).", "r²SCAN+rVV10 single point of a slab in our DFT code, 5 runs (54 to 129 atoms): 26 to 135 s each on 16 vCPUs (AMD EPYC, Intel Xeon)."]}